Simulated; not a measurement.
{"formula": "La8MgNi2Al", "space_group": "Imm2", "property": "magnetic ground state among collinear orders", "method": {"name": "r²SCAN", "program": "dft", "known_error": "On metals with no moment on V to Ni or in an f shell in our tests, it told rightly whether a magnet has a net moment or is an antiferromagnet in 4 of 7, gave moments to 7 of 18 that have no magnetic order, and made weak magnets' moments several times too large. Its competing phases and elements may have used any of our builds. Put on one zero, their energies agreed within 0.13 meV per atom in nine of ten, but about one magnetic run in fifty ended in another state."}, "notes": ["The moments are spins alone, and a site's is that within a sphere whose radius is about 0.4 of its atom's shortest bond.", "A label such as La1 counts that element's sites, in the structure's order.", "The polarisation is averaged over about 0.1 eV."], "caution": "Some of these results are doubtful; see the notes after them.", "structure": {"cell": {"a": 10.012, "b": 10.009, "c": 14.123}, "sites": [["La", "2a", 0, 0, 0], ["La", "2a", 0, 0, 0.3757], ["La", "2b", 0, 0.5, 0.1249], ["La", "2b", 0, 0.5, 0.7381], ["La", "4c", 0.193, 0, 0.7861], ["La", "4d", 0, 0.1957, 0.5934], ["La", "8e", 0.1895, 0.1835, 0.1827], ["La", "8e", 0.1937, 0.3065, 0.9367], ["Mg", "4d", 0, 0.3498, 0.3665], ["Ni", "4c", 0.218, 0, 0.5797], ["Ni", "4d", 0, 0.2147, 0.7975], ["Al", "4c", 0.35, 0, 0.0173]], "relaxed_in": "r²SCAN", "starting_structure": "a guess, made by putting other elements into another crystal's structure, and relaxing or resizing it with learned potentials"}, "values": {"magnetic_order": "ferromagnetic", "kind_of_order_is_decided_in_this_method": false, "net_moment_μB_per_formula_unit": 0.99, "magnetisation_T": 0.033, "site_moments_μB": {"La1": 0.16, "La2": 0.1, "La7": 0.11}, "spin_polarisation_at_fermi_level_percent": 11, "list_of_orders": [{"order": "parallel spins", "energy_meV_per_magnetic_atom": 0}, {"order": "no moments", "energy_meV_per_magnetic_atom": 2.8}]}, "ground_state": {"method": "r²SCAN", "program": "dft", "energy_above_hull_meV_per_atom": 16}, "notes_on_the_results": {"notes": ["By their coarse meshes of k-points, the list's energies can be several meV off.", "The magnetic order is undecided, since the lowest states are too close to rank with confidence. One of them has no moments, and the values are for another. DFT often gives a metal weak moments that the real one lacks, so this one's may not be real.", "This is the lowest state found from four collinear starts. The list's distances and energies, per magnetic atom, are from rougher runs with fewer k-points, on the structure relaxed from parallel spins. With the full k-points, and relaxed only where that promised a gain, the best other state lies 1.8 meV per magnetic atom higher. The atoms that count as magnetic here are 3/8 of the La."]}}